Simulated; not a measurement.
{"formula": "La5AuSn3", "space_group": "P6_3/mcm", "property": "plasma frequency and Fermi velocity", "method": {"name": "r²SCAN", "program": "The DFT code and BoltzTraP2 26.3.1", "known_error": "In our tests on 28 metals, its plasma frequencies missed the measured ones by 13% in the median and were mostly too high, most of all in the magnets Fe and FeSn, at 1.7 and 2.6 times the measured."}, "notes": ["BoltzTraP2 interpolated the bands from 3780 irreducible k-points. The sums over the Fermi surface are at 300 K, without spin–orbit coupling. The plasma frequency is Drude's, unscreened. All electrons are taken to have one mean free path λ, which isn't calculated. Correlations that make electrons heavier are left out.", "These are the figures of the magnetic order that is given, and can change much with that order.", "The remaining notes are on the crystal's structure and ground state.", "r²SCAN can give a metal moments that are too large, or that the real one lacks, and can choose the wrong order."], "values": {"plasma_frequency_eV": 1.9, "rms_fermi_velocity_1e5_m_per_s": 2.69, "resistivity_times_mean_free_path_1e-16_ohm_m2": 39.4, "lowest_plasma_frequency_eV": 1.36, "highest_plasma_frequency_eV": 2.67, "resistivity_times_mean_free_path_along_best_axis_1e-16_ohm_m2": 20.2, "resistivity_times_mean_free_path_along_worst_axis_1e-16_ohm_m2": 74.9, "spin_polarisation_of_current_percent": 64}, "structure": {"cell": {"a": 9.733, "c": 7.007}, "sites": [["La", "4d", "1/3", "2/3", 0], ["La", "6g", 0.2682, 0, 0.25], ["Au", "2b", 0, 0, 0], ["Sn", "6g", 0.617, 0, 0.25]], "relaxed_in": "r²SCAN", "starting_structure": "a guess, made by putting other elements into another crystal's structure, and relaxing or resizing it with learned potentials"}, "ground_state": {"method": "r²SCAN", "program": "dft", "energy_above_hull_meV_per_atom": 38, "magnetic_order": "ferromagnetic"}, "notes_on_the_results": {"notes": ["The plasma frequency is 1.36 eV in the ab plane and 2.67 along c, with a root mean square of 1.90.", "The resistivity times λ is 74.9 × 10⁻¹⁶ Ω m² in the ab plane and 20.2 along c, with a harmonic mean of 39.4.", "The mean plasma frequency is 1.72 eV for the majority spin and 0.80 eV for the minority spin, which add in squares. In these sums the two spins have 0.53 and 0.08 states per eV and atom, with root-mean-square velocities of 2.63 and 3.06 × 10⁵ m/s. With one relaxation time, the current's spin polarisation is 64%, in favour of the majority spin."]}, "run_times": {"this_property": ["r²SCAN single point with band energies, 21 runs (18 atoms, 252 k-points, spin-polarised): from 61 s (bands at 20 k-points) to 6.7 min (bands at 320 k-points) on 16 vCPUs, summing to 65 min.", "BoltzTraP2, band interpolation and Boltzmann transport, 6 runs (18 atoms, 24 bands): from 5 s (20 irreducible k-points) to 27 s (1,425 irreducible k-points) on 4 vCPUs (AMD EPYC), summing to 59 s.", "BoltzTraP2, band interpolation and Boltzmann transport (18 atoms, 24 bands, 3,780 irreducible k-points): 1.9 min on 32 vCPUs (Intel Xeon).", "Together these used 18 vCPU-hours."]}}